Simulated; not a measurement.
{"property": "binding of a point defect to a dislocation", "host": "Mo", "host_structure": "bcc", "dislocation": "⟨100⟩ edge dislocation", "burgers_vector": "⟨100⟩, 3.13 Å long", "line": "⟨011⟩", "glide_plane": "{011}", "defect": "Nb in place of Mo", "series": ["Substitutes for Mo, and its vacancy, at the ⟨100⟩ edge dislocation in Mo, by defect", "Nb in place of Mo at the dislocations of Mo, by dislocation", "Substitutional Nb at the ⟨100⟩ edge dislocation in bcc elements, by host"], "definition": "The defect's energy in the perfect crystal less that at its best place found at the core, each over the same cell without it, so that a positive value means attraction. The defect is defined by the atoms added and removed, and may take any shape.", "cell": "A periodic cell of 588 atoms, 8.9 Å long along the line, has two straight dislocations of opposite sign. Each lies 20 Å from the nearest other, and the cell was strained to cancel its mean normal stresses across the line, which leaves shear stresses of up to 0.5 GPa. One dislocation takes the defect.", "method": "Plane-wave PAW DFT in our DFT code, at 0 K, with no vibrations or spin–orbit coupling. Every run has a cutoff of 330 eV (the middle of its fade, and below the program's default for many elements) and Gaussian smearing of 0.25 eV. PBEsol relaxed the structures, at its own lattice. The values in r²SCAN and RPBE are single points on those, scaled to each one's own volume. Each supercell's energy follows our DFT code's search for lower electronic states, magnetic ones included. The reference is a perfect supercell of 252 atoms with the same length along the line. Forces are under 0.02 eV/Å, with the atoms over 11 Å across the line from the defect held, on a 1×1×2 k-mesh that is shifted by a quarter step. Half-shifted meshes of 2×2×7 and 3×3×7 in the two cells, run from the same moments with no new search, change PBEsol's binding by +0.04 eV, which is added to each method's value. They also decide between places within 0.08 eV.", "search": "At the core the learned potential PET-MAD made 47 relaxations, from unlike sites and from random leaps. DFT relaxed 4 structures: the lowest of those and some sites picked for their strain or bonding. The perfect crystal was searched likewise, with 1 in DFT.", "known_errors": "This kind of calculation narrowly missed its check against measurements. r²SCAN gave 9 of 13 bindings within a factor of 1.5 (median error 18%), while H in Al, N in Fe, O in Ta and Ag in Al were 36 to 70% too weak. Differences between like cases had 13 of 16 signs right, but a median error of 53%, where 50% was allowed. That covers only the hosts Al, Fe, Ni, Cu, Ag, Ta and W. In a test with embedded-atom potentials, this cell bound a vacancy 3% more strongly in W and 0% more strongly in Fe than a cell over twice as wide. In 5 DFT repeats, a line at least half as long again changed the binding by 0.015 eV (3%) on average. In 11 random cases, a search twice as wide and from another seed changed none by over 0.03 eV (3%). On nine bindings in Al, Cu, Mo and W, eight of them in smaller cells, r²SCAN in VASP differed by 0.012 eV (2%) on average, and by at most 0.035 eV (9%). On 27 in Al, Nb and Ta it differed by 0.029 eV (4%) on average, and most for Fe, whose moments differed too: by 0.12 eV (14%) in Ta, and by 0.23 eV in Nb, where our DFT code found no binding. In 58 tests of r²SCAN, PBEsol and RPBE on small cells, these settings gave forces within 0.5% of those at 600 eV with the default cores.", "binding_energy_eV": {"PBEsol": 0.27, "r²SCAN": 0.28, "RPBE": 0.24}, "agreement": "All find attraction. They span 0.04 eV, or 15% of their mean size.", "by_place": {"about": "PBEsol's binding at each unlike place that it relaxed, on the relaxations' mesh, plus the finer meshes' change of the best place's binding. So the other rows can be 0.1 eV off.", "columns": ["x from the core's middle (Å)", "y", "the clean site's volume (% over the crystal's)", "nearest atoms", "binding (eV)"], "rows": [[1.3, 1.0, 23.7, "8 Mo at 2.54–3.13 Å", 0.27], [3.9, -14.6, -0.3, "14 Mo at 2.71–3.15 Å", -0.01, "between the dislocations"], [0.7, -1.2, -6.2, "11 Mo at 2.62–3.19 Å", -0.5]]}, "structures_in_PBEsol": {"about": "Of the main states. Atoms are given in Å from the guest, with z along the line, and at the core y normal to {011}. The crystal's nearest neighbours are 2.71 Å apart. A Löwdin charge depends on its basis, and suits only a comparison of the two places.", "clean_core": {"atoms_unlike_the_crystal's_by_common_neighbour_analysis_in_4.43_ang_of_line": {"other": 12}}, "at_the_core": {"ang_from_the_core's_middle": 1.6, "side": "away from the extra half-plane (stretched)", "clean_site's_Voronoi_volume_percent_over_the_crystal's": 23.7, "nearest_atoms": "8 Mo at 2.54–3.13 Å", "ang_off_its_site": 0.16, "host_atoms_that_moved_over_0.3_bonds": 0, "Lowdin_charge_e": 0.12, "moment_added_to_the_cell_muB": 0.0, "atoms": ["Nb 0.00 0.00 0.00", "Mo -0.52 -2.49 0.00", "Mo 1.40 2.23 0.00", "Mo 1.82 0.12 2.23", "Mo 1.82 0.12 -2.23", "Mo -2.05 2.14 0.00", "Mo -0.34 2.12 2.21", "Mo -0.34 2.12 -2.21", "Mo 2.31 -2.10 0.00", "Mo 0.87 -2.22 2.21", "Mo 0.87 -2.22 -2.21", "Mo 3.40 0.21 0.00", "Mo -2.73 0.25 2.23", "Mo -2.73 0.26 -2.24", "Mo -1.88 -2.18 2.21", "Mo -1.88 -2.18 -2.21", "Mo -3.26 -2.02 0.00"]}, "in_the_perfect_crystal": {"nearest_atoms": "14 Mo at 2.73–3.14 Å", "ang_off_its_site": 0.0, "host_atoms_that_moved_over_0.3_bonds": 0, "Lowdin_charge_e": 0.05, "moment_added_to_the_cell_muB": 0.0, "atoms": ["Nb 0.00 0.00 0.00", "Mo 1.57 0.00 2.23", "Mo -1.58 0.00 -2.23", "Mo -1.58 0.00 2.23", "Mo 1.58 0.00 -2.23", "Mo 1.58 2.23 0.00", "Mo 1.58 -2.23 0.00", "Mo -1.58 -2.23 0.00", "Mo -1.58 2.23 0.00", "Mo 0.00 2.22 2.22", "Mo 0.00 -2.22 -2.22", "Mo 0.00 -2.22 2.22", "Mo 0.00 2.22 -2.22", "Mo 3.14 0.00 0.00", "Mo -3.14 0.00 0.00"]}}, "run_times": ["PBEsol relaxation of the host alone in the dipole's cell, with a search for lower electronic states, in our DFT code (588 atoms): 166 s on one H200.", "a search of a defect's sites and shapes, with the learned potential PET-MAD, 2 runs (252 to 588 atoms): 58 to 154 s each on 16 vCPUs (AMD EPYC, Intel Xeon).", "PBEsol relaxation of the defect in the dipole's cell, with a search for lower electronic states, in our DFT code, 4 runs (588 atoms): 166 to 203 s each on one H100.", "PBEsol single point of the host alone in the dipole's cell, on a finer mesh, in our DFT code (588 atoms): 70 s on one H200.", "PBEsol single point of the defect in the dipole's cell, on a finer mesh, in our DFT code (588 atoms): 96 s on one H100.", "r²SCAN single point of the defect in the dipole's cell, with a search for lower electronic states, in our DFT code (588 atoms): 253 s on one H100.", "r²SCAN single point of the host alone in the dipole's cell, with a search for lower electronic states, in our DFT code (588 atoms): 254 s on one H200.", "RPBE single point of the defect in the dipole's cell, with a search for lower electronic states, in our DFT code (588 atoms): 149 s on one H100.", "RPBE single point of the host alone in the dipole's cell, with a search for lower electronic states, in our DFT code (588 atoms): 136 s on one H200.", "PBEsol relaxation of the host alone in the perfect supercell, with a search for lower electronic states, in our DFT code (252 atoms): 1,207 s on 16 vCPUs (AMD EPYC).", "PBEsol relaxation of the defect in the perfect supercell, with a search for lower electronic states, in our DFT code (252 atoms): 36 s on one H100.", "PBEsol single point of the host alone in the perfect supercell, on a finer mesh, in our DFT code (252 atoms): 23 s on one H200.", "PBEsol single point of the defect in the perfect supercell, on a finer mesh, in our DFT code (252 atoms): 26 s on one H100.", "r²SCAN single point of the defect in the perfect supercell, with a search for lower electronic states, in our DFT code (252 atoms): 53 s on one H100.", "r²SCAN single point of the host alone in the perfect supercell, with a search for lower electronic states, in our DFT code (252 atoms): 2,073 s on 16 vCPUs (AMD EPYC).", "RPBE single point of the defect in the perfect supercell, with a search for lower electronic states, in our DFT code (252 atoms): 31 s on one H100.", "RPBE single point of the host alone in the perfect supercell, with a search for lower electronic states, in our DFT code (252 atoms): 1,298 s on 16 vCPUs (AMD EPYC)."]}